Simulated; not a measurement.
{"material": "R-3m PdCoO₂(0001) on P2₁/m V₂O₅(001)", "family": "metals on semiconductors and insulators", "design": {"substrate": "V2O5", "film": "PdCoO2", "fit": 1}, "method": "One abrupt interface between two stoichiometric slabs in vacuum, at 0 K, with the film strained to the substrate. Indices are on the axes of each space group's standard setting. Each crystal was relaxed beforehand in r²SCAN+rVV10 in VASP. The learned potential PET-MAD ranked its faces and endings, and with D3 chose the arrangement, and but for magnetic metals and some other magnets set the film's thinning and inner displacements and each slab's far face, which DFT holds as they are. r²SCAN+rVV10 in our DFT code (PAW, 480 eV, dipole correction) relaxed up to 6 Å on each side of the interface, and the same atoms of each slab alone, for up to three pairs of endings. The values are those of the pair with the highest work of separation less the cost of its two cuts, which is the potential's less what the bare slabs gain in DFT. Band edges are those of the unstrained bulk crystals in HSE06, plus any spin–orbit shift from r²SCAN in VASP, lined up by the atoms' potentials in each slab's middle, and followed to the interface along any field there.", "check_against_measurements": {"summary": "The barriers were compared with published measurements on 249 pairs, whatever face was measured and with a pair's two barriers related by its measured gap, and were 0.45 eV off for electrons and 0.53 for holes (root mean square), with the largest misses on wide gaps. Their differences between two substrates under one metal beat predicting none, though for electrons only narrowly without the gaps of over 5 eV, but those between two metals on one substrate didn't: they were 0.44 eV off against 0.38, though 70% of those measured at 0.2 eV or more had the right sign. The works were compared with those of 62 pairs, mostly from liquid drops on ceramics or glass and then raised by 28% (the median by which the solid metals' calculated surface energies exceed their liquids' measured surface tensions), and were 0.76 J/m² too high on average, most of all on nitrides, SiC and diamond, and their differences were worse than predicting none (1.04 against 0.54 J/m²). The dipole is unchecked. Where two metals' barriers were calculated to differ by 0.65 eV or more, the measured difference was typically a third of that, so a ranking of metals is the calculation's, and may not hold in real contacts. The 25 electron barriers that were calculated at 0.6 eV or less, with 1.5 eV or more for holes, were 0.5 eV too low on average. About a fifth of the library was added after this comparison: most of its magnets, ordered alloys and semimetals, every crystal of over 24 atoms, and those with Pr, Nd or a noble gas. Eleven electron barriers with those metals, seven of them Cr's, were then 0.77 eV off, or 0.43 without Cr on BN, which was 2.2 eV too low. Three more were stopped unfinished.", "properties": {"electron barrier": {"bar": "missed, with an error in a change of substrate of 0.63 eV, against a bar of 0.40 and 1.31 for predicting no change", "least_change_taken_as_resolved": "0.65 eV"}, "hole barrier": {"bar": "missed, with an error in a change of substrate of 0.80 eV, against a bar of 0.40 and 1.71 for predicting no change", "least_change_taken_as_resolved": "0.8 eV"}}, "failed": {"a barrier's change between two metals on one substrate": "an error of 0.44 eV, against a bar of 0.40 and 0.38 for predicting no change", "work of separation": "an error in a change of 1.04 J/m², against a bar of 0.45 and 0.54 for predicting no change"}}, "known_limit": "Against measurements of liquid metals on crystals with a gap, this method's works of separation did worse than predicting no change. They are those of ideal, clean faces, and can be many times the measured ones, above all on diamond, SiC and nitrides.", "warnings": ["Nothing tests how far the two crystals would react in time, or whether this interface could be grown. Other faces, endings or oxygen contents can give very different values."], "caution": "Some of these results are doubtful; see the notes after them.", "substrate": {"formula": "V2O5", "space_group": "P2_1/m", "lattice_lengths_A": [6.248, 3.549, 6.996], "face": "(001)", "cells_in_the_ending": 1, "outer_planes_before_relaxing": "O, VO at 1.5 Å, O₂ at 2.2 Å, V at 2.8 Å", "on_the_relaxed_bare_face": "each element's outermost atom lies at a depth of 0.0 Å for O and 1.5 Å for V", "hse06_gap_eV": 2.83, "r2scan_rvv10_gap_without_spin_orbit_coupling_eV": 1.75, "spin_orbit_coupling_included": false, "bare_ionisation_energy_eV": 9.77, "bare_electron_affinity_eV": 6.94}, "film": {"formula": "PdCoO2", "space_group": "R-3m", "lattice_lengths_A": [2.817, 2.817, 17.74], "face": "(0001)", "cells_in_the_ending": 1, "outer_planes_before_relaxing": "Pd, O at 2.0 Å, Co at 3.0 Å", "on_the_relaxed_bare_face": "each element's outermost atom lies at a depth of 0.0 Å for Pd, 2.1 Å for O and 3.1 Å for Co", "note": "The lattice lengths are the unstrained crystal's, and the bare levels the strained film's.", "bare_work_function_eV": 4.82}, "fit": "7 cells of PdCoO₂(0001) on 2 of V₂O₅(001), with [5-4-10] along [010], in 44.4 Å² and 140 atoms; the film is strained by −3.2% and −4.8% in the plane and +1.9% along its normal", "values": {"electron_barrier_eV": 0.34, "hole_barrier_eV": 2.5, "work_of_separation_J_per_m2": 1.44, "shortest_distance_across_A": 1.93, "interface_dipole_eV": -2.46}, "standard_errors": {"electron_barrier_eV": 0.2, "hole_barrier_eV": 0.2, "interface_dipole_eV": 0.2}, "definitions": {"electron_barrier_eV": "The substrate's conduction edge less the Fermi level.", "hole_barrier_eV": "The Fermi level less the substrate's valence edge.", "work_of_separation_J_per_m2": "The energy to part the interface into two relaxed slabs, with the film still strained.", "shortest_distance_across_A": "The shortest distance between an atom of the substrate and one of the film.", "interface_dipole_eV": "How far joining raises the film's levels against the substrate's, from where a common vacuum level puts them.", "standard_errors": "Rough allowances for tied endings, a field in a slab, charge in r²SCAN's bands or a semimetal's gap on the k-mesh. They aren't statistical, and leave out the method's own error."}, "search": ["the learned potential PET-MAD, with D3's dispersion, relaxed 32 placings of 2 pairs of endings, and has a work of separation of 1.47 J/m² for this one", "V₂O₅ ends, before relaxing and in one cell of its face, in O, VO at 1.5 Å, O₂ at 2.2 Å, V at 2.8 Å", "PdCoO₂ ends, before relaxing and in one cell of its face, in Pd, O at 2.0 Å, Co at 3.0 Å"], "other_endings": ["in the same DFT with PdCoO₂ ending in O, Co at 1.0 Å, O at 1.9 Å, which ranks 1.26 J/m² behind: electron barrier 0.91 eV, hole barrier 1.92 eV, dipole +0.10 eV and work of separation 0.21 J/m², with a bare work function of 7.95 eV for PdCoO₂ and O–O nearest across (its joined cell's furthest atom, of O, moved 0.08 Å)"], "bonding": "shortest distance across 1.93 Å (Pd–O, the film's atom first); contacts within 1.17 times their covalent radii and 0.7 Å of both atoms' shortest: Pd–O 4.5 per nm² at 1.93–1.94 Å", "structure": {"cell_A": [[-7.098, 0.0, 0.0], [-3.549, -6.248, 0.0], [0.0, 0.0, 46.08]], "symbols": "O O V O O V O O V O O V O O O O V O O V O O V O O V O O O O V O O V O O V O O V O O O O V O O V O O V O O V O O O O V O O V O O V O O V O O O O V O O V O O V O O V O O O Co O Pd O Co O Pd O Co O Pd O Co O Pd O Co O Pd O Co O Pd O Co O Pd O Co O Pd O Co O Pd O Co O Pd O Co O Pd O Co O Pd O Co O Pd O Co O Pd", "substrate_atoms": 84, "positions_from_the_learned_potential_A": [[-4.43, -4.37, 6.69], [-4.44, -0.36, 8.07], [-4.43, -4.76, 8.2], [-6.21, -4.74, 8.81], [-4.44, -2.87, 8.94], [-4.44, -1.34, 9.49], [-6.21, -1.04, 9.96], [-4.44, -5.43, 10.44], [-6.21, -5.11, 10.88], [-6.21, -3.58, 11.41], [-4.44, -1.72, 11.58], [-6.21, -1.68, 12.19], [-6.21, -6.1, 12.31], [-4.44, -4.3, 13.68], [-6.21, -2.1, 13.7], [-4.44, -0.3, 15.07], [-4.44, -4.69, 15.21], [-6.21, -4.69, 15.81], [-4.44, -2.82, 15.96], [-4.44, -1.27, 16.5], [-6.21, -0.96, 16.97], [-4.44, -5.4, 17.41], [-6.21, -5.09, 17.88], [-6.21, -3.54, 18.41], [-4.44, -1.67, 18.57], [-6.21, -1.67, 19.17], [-6.21, -6.06, 19.31], [-4.44, -4.26, 20.68], [-6.21, -2.06, 20.69], [-4.44, -0.24, 22.09], [-4.43, -4.61, 22.2], [-6.21, -4.63, 22.81], [-4.43, -2.75, 22.96], [-4.44, -1.21, 23.48], [-6.2, -0.93, 24.0], [-4.43, -5.3, 24.46], [-6.21, -4.97, 24.83], [-6.21, -3.44, 25.34], [-4.43, -1.57, 25.59], [-6.23, -1.52, 26.06], [-6.2, -5.93, 26.37], [-6.34, -2.15, 27.58], [-7.98, -4.37, 6.69], [-0.89, -0.36, 8.07], [-7.98, -4.76, 8.2], [-9.76, -4.74, 8.81], [-7.99, -2.87, 8.94], [-0.89, -1.34, 9.49], [-2.66, -1.04, 9.96], [-7.99, -5.43, 10.44], [-9.76, -5.11, 10.88], [-2.66, -3.58, 11.41], [-7.99, -1.72, 11.58], [-2.66, -1.68, 12.19], [-9.76, -6.1, 12.31], [-7.99, -4.3, 13.68], [-2.66, -2.1, 13.7], [-0.89, -0.3, 15.07], [-7.99, -4.69, 15.21], [-9.76, -4.69, 15.81], [-7.99, -2.82, 15.96], [-0.89, -1.27, 16.5], [-2.66, -0.96, 16.97], [-7.99, -5.4, 17.41], [-9.76, -5.09, 17.88], [-2.66, -3.54, 18.41], [-7.99, -1.67, 18.57], [-2.66, -1.67, 19.17], [-9.76, -6.06, 19.31], [-7.99, -4.26, 20.68], [-2.66, -2.06, 20.69], [-0.88, -0.22, 22.09], [-7.99, -4.61, 22.19], [-2.66, -4.62, 22.83], [-7.99, -2.75, 22.94], [-0.88, -1.22, 23.47], [-2.67, -0.9, 23.99], [-7.99, -5.31, 24.48], [-9.76, -4.98, 24.86], [-2.66, -3.47, 25.43], [-0.89, -1.56, 25.48], [-2.65, -1.46, 26.06], [-9.78, -5.99, 26.37], [-2.48, -1.97, 27.61], [-8.14, -2.95, 39.39], [-8.64, -4.43, 38.47], [-9.13, -5.92, 37.43], [-9.14, -5.92, 35.46], [-9.14, -5.92, 33.47], [-8.12, -2.94, 32.47], [-8.62, -4.42, 31.48], [-8.61, -4.41, 29.38], [-7.63, -5.62, 39.39], [-4.58, -0.86, 38.47], [-5.08, -2.35, 37.43], [-5.08, -2.35, 35.46], [-5.09, -2.34, 33.47], [-7.61, -5.61, 32.46], [-4.56, -0.84, 31.48], [-4.57, -0.81, 29.41], [-5.6, -3.84, 39.39], [-6.1, -5.32, 38.47], [-3.05, -0.56, 37.43], [-3.05, -0.56, 35.46], [-3.05, -0.56, 33.47], [-5.58, -3.83, 32.46], [-6.08, -5.31, 31.46], [-6.09, -5.31, 29.33], [-1.54, -0.27, 39.39], [-2.04, -1.75, 38.47], [-2.54, -3.24, 37.43], [-2.54, -3.24, 35.46], [-2.55, -3.23, 33.47], [-1.52, -0.25, 32.46], [-2.01, -1.73, 31.47], [-2.08, -1.76, 29.5], [-3.07, -4.73, 39.39], [-3.57, -6.22, 38.47], [-7.61, -1.45, 37.43], [-7.61, -1.45, 35.46], [-7.62, -1.45, 33.47], [-3.04, -4.72, 32.46], [-3.55, -6.2, 31.47], [-3.55, -6.17, 29.37], [-6.11, -1.16, 39.39], [-6.61, -2.65, 38.47], [-7.11, -4.13, 37.43], [-7.11, -4.13, 35.46], [-7.11, -4.13, 33.47], [-6.09, -1.15, 32.46], [-6.6, -2.65, 31.45], [-6.57, -2.58, 29.46], [-3.57, -2.05, 39.39], [-4.07, -3.54, 38.47], [-4.57, -5.02, 37.43], [-4.57, -5.02, 35.46], [-4.57, -5.02, 33.47], [-3.55, -2.04, 32.47], [-4.05, -3.53, 31.48], [-4.06, -3.54, 29.39]], "relaxed_positions_A": [[-4.43, -4.37, 6.69], [-4.44, -0.36, 8.07], [-4.43, -4.76, 8.2], [-6.21, -4.74, 8.81], [-4.44, -2.87, 8.94], [-4.44, -1.34, 9.49], [-6.21, -1.04, 9.96], [-4.44, -5.43, 10.44], [-6.21, -5.11, 10.88], [-6.21, -3.58, 11.41], [-4.44, -1.72, 11.58], [-6.21, -1.68, 12.19], [-6.21, -6.1, 12.31], [-4.44, -4.3, 13.68], [-6.21, -2.1, 13.7], [-4.44, -0.3, 15.07], [-4.44, -4.69, 15.21], [-6.21, -4.69, 15.81], [-4.44, -2.82, 15.96], [-4.44, -1.27, 16.5], [-6.21, -0.96, 16.97], [-4.44, -5.4, 17.41], [-6.21, -5.09, 17.88], [-6.21, -3.54, 18.41], [-4.44, -1.67, 18.57], [-6.21, -1.67, 19.17], [-6.21, -6.06, 19.31], [-4.44, -4.26, 20.68], [-6.21, -2.06, 20.69], [-4.44, -0.26, 22.09], [-4.43, -4.6, 22.2], [-6.21, -4.66, 22.8], [-4.43, -2.77, 22.96], [-4.43, -1.22, 23.47], [-6.2, -0.95, 24.02], [-4.43, -5.36, 24.44], [-6.21, -5.03, 24.85], [-6.2, -3.49, 25.37], [-4.43, -1.61, 25.59], [-6.21, -1.61, 26.06], [-6.2, -5.99, 26.34], [-6.32, -2.14, 27.61], [-7.98, -4.37, 6.69], [-0.89, -0.36, 8.07], [-7.98, -4.76, 8.2], [-9.76, -4.74, 8.81], [-7.99, -2.87, 8.94], [-0.89, -1.34, 9.49], [-2.66, -1.04, 9.96], [-7.99, -5.43, 10.44], [-9.76, -5.11, 10.88], [-2.66, -3.58, 11.41], [-7.99, -1.72, 11.58], [-2.66, -1.68, 12.19], [-9.76, -6.1, 12.31], [-7.99, -4.3, 13.68], [-2.66, -2.1, 13.7], [-0.89, -0.3, 15.07], [-7.99, -4.69, 15.21], [-9.76, -4.69, 15.81], [-7.99, -2.82, 15.96], [-0.89, -1.27, 16.5], [-2.66, -0.96, 16.97], [-7.99, -5.4, 17.41], [-9.76, -5.09, 17.88], [-2.66, -3.54, 18.41], [-7.99, -1.67, 18.57], [-2.66, -1.67, 19.17], [-9.76, -6.06, 19.31], [-7.99, -4.26, 20.68], [-2.66, -2.06, 20.69], [-0.88, -0.25, 22.09], [-7.98, -4.6, 22.2], [-2.66, -4.66, 22.81], [-7.98, -2.78, 22.94], [-0.88, -1.23, 23.47], [-2.66, -0.94, 24.01], [-7.99, -5.36, 24.45], [-9.76, -5.04, 24.87], [-2.66, -3.51, 25.44], [-0.88, -1.6, 25.51], [-2.64, -1.58, 26.05], [-9.77, -6.03, 26.35], [-2.5, -1.98, 27.64], [-8.14, -2.94, 39.44], [-8.64, -4.43, 38.52], [-9.14, -5.91, 37.48], [-9.14, -5.91, 35.51], [-9.14, -5.92, 33.5], [-8.12, -2.93, 32.5], [-8.62, -4.42, 31.49], [-8.62, -4.41, 29.41], [-7.63, -5.62, 39.44], [-4.58, -0.86, 38.52], [-5.08, -2.34, 37.48], [-5.08, -2.34, 35.51], [-5.09, -2.34, 33.5], [-7.61, -5.61, 32.49], [-4.57, -0.84, 31.49], [-4.59, -0.82, 29.42], [-5.6, -3.83, 39.44], [-6.11, -5.32, 38.52], [-3.05, -0.56, 37.48], [-3.06, -0.56, 35.51], [-3.05, -0.56, 33.51], [-5.59, -3.83, 32.49], [-6.08, -5.31, 31.48], [-6.1, -5.31, 29.39], [-1.55, -0.26, 39.44], [-2.05, -1.75, 38.52], [-2.55, -3.23, 37.48], [-2.55, -3.23, 35.51], [-2.55, -3.23, 33.51], [-1.53, -0.25, 32.49], [-2.02, -1.73, 31.49], [-2.1, -1.77, 29.52], [-3.07, -4.73, 39.44], [-3.57, -6.21, 38.52], [-7.62, -1.45, 37.48], [-7.62, -1.45, 35.51], [-7.62, -1.45, 33.51], [-3.05, -4.72, 32.49], [-3.55, -6.19, 31.48], [-3.57, -6.18, 29.39], [-6.11, -1.16, 39.44], [-6.61, -2.64, 38.52], [-7.11, -4.13, 37.48], [-7.11, -4.13, 35.51], [-7.11, -4.13, 33.51], [-6.1, -1.14, 32.49], [-6.6, -2.64, 31.48], [-6.58, -2.57, 29.49], [-3.58, -2.05, 39.44], [-4.08, -3.53, 38.52], [-4.58, -5.02, 37.48], [-4.58, -5.02, 35.51], [-4.58, -5.02, 33.5], [-3.56, -2.04, 32.5], [-4.06, -3.53, 31.49], [-4.08, -3.54, 29.41]], "largest_force_eV_per_A": 0.043}, "notes_on_the_results": {"warnings": ["The Fermi level has reached r²SCAN's own conduction band, whose carriers hold it back, so the barriers are less sure. The edges are read just behind the relaxed atoms."]}, "run_times": ["structure search with the learned potential PET-MAD and D3 (140 atoms): 344 s on 16 vCPUs (AMD EPYC).", "r²SCAN+rVV10 potentials and edges of a bulk crystal in our DFT code (14 atoms): 6 s on 16 vCPUs (AMD EPYC).", "HSE06 band edges of a bulk crystal in our DFT code (14 atoms): 11 s on 16 vCPUs (AMD EPYC).", "r²SCAN+rVV10 relaxation of a slab in our DFT code, 5 runs (56 to 140 atoms): 74 to 964 s each on 16 vCPUs (AMD EPYC).", "r²SCAN+rVV10 single point of a slab in our DFT code, 5 runs (56 to 140 atoms): 84 to 640 s each on 16 vCPUs (AMD EPYC, Intel Xeon)."]}